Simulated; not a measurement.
{"material": "Pnnm CuSe₂(010) on R-3m CaGa₂As₂(10-14)", "family": "metals on semiconductors and insulators", "design": {"substrate": "CaGa2As2", "film": "CuSe2", "fit": 1}, "method": "One abrupt interface between two stoichiometric slabs in vacuum, at 0 K, with the film strained to the substrate. Indices are on the axes of each space group's standard setting. Each crystal was relaxed beforehand in r²SCAN+rVV10 in VASP. The learned potential PET-MAD ranked its faces and endings, and with D3 chose the arrangement, and but for magnetic metals and some other magnets set the film's thinning and inner displacements and each slab's far face, which DFT holds as they are. r²SCAN+rVV10 in our DFT code (PAW, 480 eV, dipole correction) relaxed up to 6 Å on each side of the interface, and the same atoms of each slab alone, for up to three pairs of endings. The values are those of the pair with the highest work of separation less the cost of its two cuts, which is the potential's less what the bare slabs gain in DFT. Band edges are those of the unstrained bulk crystals in HSE06, plus any spin–orbit shift from r²SCAN in VASP, lined up by the atoms' potentials in each slab's middle, and followed to the interface along any field there.", "check_against_measurements": {"summary": "The barriers were compared with published measurements on 249 pairs, whatever face was measured and with a pair's two barriers related by its measured gap, and were 0.45 eV off for electrons and 0.53 for holes (root mean square), with the largest misses on wide gaps. Their differences between two substrates under one metal beat predicting none, though for electrons only narrowly without the gaps of over 5 eV, but those between two metals on one substrate didn't: they were 0.44 eV off against 0.38, though 70% of those measured at 0.2 eV or more had the right sign. The works were compared with those of 62 pairs, mostly from liquid drops on ceramics or glass and then raised by 28% (the median by which the solid metals' calculated surface energies exceed their liquids' measured surface tensions), and were 0.76 J/m² too high on average, most of all on nitrides, SiC and diamond, and their differences were worse than predicting none (1.04 against 0.54 J/m²). The dipole is unchecked. Where two metals' barriers were calculated to differ by 0.65 eV or more, the measured difference was typically a third of that, so a ranking of metals is the calculation's, and may not hold in real contacts. The 25 electron barriers that were calculated at 0.6 eV or less, with 1.5 eV or more for holes, were 0.5 eV too low on average. About a fifth of the library was added after this comparison: most of its magnets, ordered alloys and semimetals, every crystal of over 24 atoms, and those with Pr, Nd or a noble gas. Eleven electron barriers with those metals, seven of them Cr's, were then 0.77 eV off, or 0.43 without Cr on BN, which was 2.2 eV too low. Three more were stopped unfinished.", "properties": {"electron barrier": {"bar": "missed, with an error in a change of substrate of 0.63 eV, against a bar of 0.40 and 1.31 for predicting no change", "least_change_taken_as_resolved": "0.65 eV"}, "hole barrier": {"bar": "missed, with an error in a change of substrate of 0.80 eV, against a bar of 0.40 and 1.71 for predicting no change", "least_change_taken_as_resolved": "0.8 eV"}}, "failed": {"a barrier's change between two metals on one substrate": "an error of 0.44 eV, against a bar of 0.40 and 0.38 for predicting no change", "work of separation": "an error in a change of 1.04 J/m², against a bar of 0.45 and 0.54 for predicting no change"}}, "known_limit": "Against measurements of liquid metals on crystals with a gap, this method's works of separation did worse than predicting no change. They are those of ideal, clean faces, and can be many times the measured ones, above all on diamond, SiC and nitrides. Our DFT code often warns that a k-mesh, which is shifted off Γ, lacks the crystal's symmetry. For 107 bulk crystals with that warning, the HSE06 gaps were within 0.1 eV of VASP's. Its effect on the slabs is untested.", "warnings": ["Nothing tests how far the two crystals would react in time, or whether this interface could be grown. Other faces, endings or oxygen contents can give very different values."], "caution": "Some of these results are doubtful; see the notes after them.", "substrate": {"formula": "CaGa2As2", "space_group": "R-3m", "lattice_lengths_A": [3.976, 3.976, 24.89], "face": "(10-14)", "cells_in_the_ending": 1, "outer_planes_before_relaxing": "Ga, CaAs₂ at 0.6 Å, Ga at 1.2 Å", "on_the_relaxed_bare_face": "each element's outermost atom lies at a depth of 0.0 Å for As, 0.1 Å for Ga and 0.1 Å for Ca", "hse06_gap_eV": 0.4, "r2scan_rvv10_gap_without_spin_orbit_coupling_eV": 0.18, "spin_orbit_coupling_included": true, "bare_ionisation_energy_eV": 3.22, "bare_electron_affinity_eV": 2.82}, "film": {"formula": "CuSe2", "space_group": "Pnnm", "lattice_lengths_A": [5.006, 6.195, 3.737], "face": "(010)", "cells_in_the_ending": 1, "outer_planes_before_relaxing": "Se, Cu at 0.7 Å, Se at 1.4 Å", "on_the_relaxed_bare_face": "each element's outermost atom lies at a depth of 0.0 Å for Se and 0.9 Å for Cu", "note": "The lattice lengths are the unstrained crystal's, and the bare levels the strained film's.", "bare_work_function_eV": 5.23}, "fit": "6 cells of CuSe₂(010) on 3 of CaGa₂As₂(10-14), with [100] along [3-2-1-1], in 113.1 Å² and 192 atoms; the film is strained by +3.7% and −2.9% in the plane and −0.4% along its normal", "values": {"electron_barrier_eV": 1.15, "hole_barrier_eV": -0.74, "work_of_separation_J_per_m2": 0.74, "shortest_distance_across_A": 2.42, "interface_dipole_eV": 1.27}, "standard_errors": {"electron_barrier_eV": 0.74, "hole_barrier_eV": 0.74, "interface_dipole_eV": 0.74}, "definitions": {"electron_barrier_eV": "The substrate's conduction edge less the Fermi level.", "hole_barrier_eV": "The Fermi level less the substrate's valence edge.", "work_of_separation_J_per_m2": "The energy to part the interface into two relaxed slabs, with the film still strained.", "shortest_distance_across_A": "The shortest distance between an atom of the substrate and one of the film.", "interface_dipole_eV": "How far joining raises the film's levels against the substrate's, from where a common vacuum level puts them.", "standard_errors": "Rough allowances for tied endings, a field in a slab, charge in r²SCAN's bands or a semimetal's gap on the k-mesh. They aren't statistical, and leave out the method's own error."}, "search": ["the learned potential PET-MAD, with D3's dispersion, relaxed 32 placings, and has a work of separation of 0.83 J/m² for this one", "CaGa₂As₂ ends, before relaxing and in one cell of its face, in Ga, CaAs₂ at 0.6 Å, Ga at 1.2 Å", "CuSe₂ ends, before relaxing and in one cell of its face, in Se, Cu at 0.7 Å, Se at 1.4 Å"], "other_endings": [], "bonding": "shortest distance across 2.42 Å (Se–As, the film's atom first); contacts within 1.17 times their covalent radii and 0.7 Å of both atoms' shortest: Se–As 0.9 per nm² at 2.42 Å, Se–Ga 2.7 per nm² at 2.51–2.63 Å, Se–Ca 5.3 per nm² at 2.92–3.31 Å, Cu–Ca 1.8 per nm² at 2.98–3.57 Å", "structure": {"cell_A": [[3.976, 9.482, 0.0], [-11.928, 0.0, 0.0], [0.0, 0.0, 48.0]], "symbols": "Ga As Ca As Ga Ga As Ca As Ga Ga As Ca As Ga Ga As Ca As Ga Ga As Ca As Ga Ga As Ca As Ga Ga As Ca As Ga Ga As Ca As Ga Ga As Ca As Ga Ga As Ca As Ga Ga As Ca As Ga Ga As Ca As Ga Ga As Ca As Ga Ga As Ca As Ga Ga As Ca As Ga Ga As Ca As Ga Ga As Ca As Ga Ga As Ca As Ga Ga As Ca As Ga Ga As Ca As Ga Ga As Ca As Ga Ga As Ca As Ga Ga As Ca As Ga Ga As Ca As Ga Se Cu Se Se Cu Se Se Cu Se Se Cu Se Se Cu Se Se Cu Se Se Cu Se Se Cu Se Se Cu Se Se Cu Se Se Cu Se Se Cu Se Se Cu Se Se Cu Se Se Cu Se Se Cu Se Se Cu Se Se Cu Se Se Cu Se Se Cu Se Se Cu Se Se Cu Se Se Cu Se Se Cu Se", "substrate_atoms": 120, "positions_from_the_learned_potential_A": [[-5.96, 3.6, 6.58], [-7.95, 5.05, 6.57], [-5.97, 7.29, 6.72], [-0.0, 9.4, 6.68], [-5.97, 1.24, 7.25], [-3.97, 5.27, 9.14], [-5.96, 6.71, 9.64], [-7.95, 8.96, 9.68], [-5.96, 1.69, 9.79], [-7.95, 3.14, 10.3], [-5.96, 6.95, 12.13], [-7.95, 8.4, 12.64], [-5.96, 1.15, 12.72], [-3.98, 3.38, 12.79], [-5.96, 4.83, 13.3], [-3.98, 8.61, 15.14], [-5.96, 0.58, 15.65], [-7.95, 2.81, 15.73], [-5.96, 5.05, 15.81], [-7.95, 6.49, 16.32], [-5.96, 0.8, 18.16], [-7.95, 2.25, 18.67], [-5.96, 4.48, 18.74], [-3.98, 6.71, 18.82], [-5.96, 8.16, 19.33], [-3.98, 2.47, 21.17], [-5.96, 3.91, 21.68], [-7.95, 6.15, 21.76], [-5.96, 8.38, 21.83], [-7.95, 0.35, 22.34], [-5.96, 4.17, 24.2], [-7.95, 5.61, 24.68], [-5.98, 7.88, 24.83], [-3.99, 0.6, 24.83], [-5.96, 2.04, 25.4], [-3.99, 5.96, 27.22], [-5.98, 7.36, 27.67], [-3.94, 9.45, 28.2], [-5.91, 2.22, 27.86], [-7.99, 3.55, 28.29], [-1.99, 3.6, 6.58], [-3.98, 5.05, 6.57], [-1.99, 7.29, 6.72], [-7.95, 9.4, 6.68], [-1.99, 1.24, 7.25], [0.0, 5.27, 9.14], [-1.99, 6.71, 9.64], [-3.98, 8.96, 9.68], [-1.99, 1.69, 9.79], [-3.98, 3.14, 10.3], [-1.99, 6.95, 12.13], [-3.98, 8.4, 12.64], [-1.99, 1.15, 12.72], [-0.0, 3.38, 12.79], [-1.99, 4.83, 13.3], [-0.0, 8.61, 15.14], [-1.99, 0.58, 15.65], [-3.98, 2.81, 15.73], [-1.99, 5.05, 15.81], [-3.98, 6.49, 16.32], [-1.99, 0.8, 18.16], [-3.98, 2.25, 18.67], [-1.99, 4.48, 18.74], [-0.0, 6.71, 18.82], [-1.99, 8.16, 19.33], [-0.0, 2.47, 21.17], [-1.99, 3.91, 21.68], [-3.98, 6.15, 21.76], [-1.99, 8.38, 21.83], [-3.98, 0.35, 22.34], [-2.01, 4.16, 24.21], [-3.98, 5.63, 24.66], [-1.99, 7.84, 24.87], [-0.0, 0.6, 24.79], [-1.99, 1.99, 25.36], [-0.11, 5.78, 27.22], [-1.98, 7.28, 27.75], [0.02, 9.36, 28.27], [-1.99, 2.08, 27.83], [-3.89, 3.68, 28.15], [-9.94, 3.6, 6.58], [-0.0, 5.05, 6.57], [1.98, 7.29, 6.72], [-3.98, 9.4, 6.68], [-9.94, 1.24, 7.25], [-7.95, 5.27, 9.14], [1.99, 6.71, 9.64], [-0.0, 8.96, 9.68], [-9.94, 1.69, 9.79], [0.0, 3.14, 10.3], [1.99, 6.95, 12.13], [0.0, 8.4, 12.64], [-9.94, 1.15, 12.72], [-7.95, 3.38, 12.79], [1.99, 4.83, 13.3], [-7.95, 8.61, 15.14], [-9.94, 0.58, 15.65], [-0.0, 2.81, 15.73], [1.99, 5.05, 15.81], [0.0, 6.49, 16.32], [-9.94, 0.8, 18.16], [0.0, 2.25, 18.67], [-9.94, 4.48, 18.74], [-7.95, 6.71, 18.82], [1.99, 8.16, 19.33], [-7.95, 2.47, 21.17], [-9.94, 3.91, 21.68], [-0.0, 6.15, 21.76], [1.99, 8.38, 21.83], [0.0, 0.35, 22.34], [-9.94, 4.18, 24.18], [-0.0, 5.6, 24.67], [2.0, 7.91, 24.79], [-7.94, 0.61, 24.83], [-9.95, 2.01, 25.28], [-7.83, 5.78, 27.22], [1.98, 7.05, 27.54], [-7.74, 9.38, 29.13], [-9.97, 2.17, 27.69], [-0.03, 3.54, 28.18], [-3.03, 1.38, 41.43], [-5.24, 0.87, 40.5], [-0.28, 7.96, 40.15], [-4.9, 1.74, 38.25], [-0.62, 7.18, 37.62], [-1.64, 9.45, 36.88], [-2.97, 1.6, 35.22], [-5.27, 0.81, 34.45], [-0.19, 8.07, 33.8], [-5.06, 1.55, 31.99], [-0.8, 7.1, 31.69], [-1.73, 9.1, 30.67], [-1.04, 6.12, 41.43], [-3.25, 5.61, 40.5], [-2.27, 3.22, 40.15], [-2.91, 6.48, 38.25], [-2.6, 2.44, 37.62], [-3.63, 4.71, 36.88], [-1.0, 6.34, 35.17], [-3.33, 5.59, 34.4], [-2.25, 3.37, 33.86], [-3.04, 6.23, 31.84], [-2.67, 2.32, 31.71], [-3.84, 4.16, 30.7], [-6.34, 2.96, 41.43], [-8.56, 2.45, 40.5], [-7.57, 0.06, 40.15], [-8.21, 3.32, 38.25], [-3.93, 8.76, 37.62], [-8.93, 1.55, 36.88], [-6.31, 3.07, 35.17], [-8.57, 2.39, 34.66], [-7.57, 0.08, 33.81], [-8.33, 3.43, 30.78], [-3.97, 8.49, 31.64], [-9.22, 0.86, 30.7], [-4.36, 7.71, 41.43], [-6.57, 7.19, 40.5], [-5.58, 4.8, 40.15], [-6.23, 8.06, 38.25], [-5.92, 4.02, 37.62], [-6.94, 6.29, 36.88], [-4.31, 7.81, 35.18], [-6.61, 7.14, 34.47], [-5.65, 4.8, 33.76], [-6.32, 7.86, 31.97], [-6.08, 3.8, 31.54], [-6.91, 6.01, 30.67], [-9.66, 4.54, 41.43], [0.06, 4.03, 40.5], [-10.89, 1.64, 40.15], [0.4, 4.9, 38.25], [-11.22, 0.86, 37.62], [-0.31, 3.13, 36.88], [-9.55, 4.76, 35.1], [0.05, 4.12, 34.5], [-10.78, 1.9, 33.9], [0.49, 5.1, 31.97], [-11.35, 1.27, 31.71], [-0.36, 3.3, 30.66], [-7.67, 9.29, 41.43], [2.05, 8.77, 40.5], [-8.9, 6.38, 40.15], [-1.59, 0.16, 38.25], [-9.23, 5.6, 37.62], [1.67, 7.87, 36.88], [-11.52, 0.03, 35.19], [2.12, 8.89, 34.38], [-8.88, 6.55, 33.71], [-1.53, 0.26, 32.02], [-9.19, 5.72, 31.36], [1.91, 7.71, 29.83]], "relaxed_positions_A": [[-5.96, 3.6, 6.58], [-7.95, 5.05, 6.57], [-5.97, 7.29, 6.72], [-0.0, 9.4, 6.68], [-5.97, 1.24, 7.25], [-3.97, 5.27, 9.14], [-5.96, 6.71, 9.64], [-7.95, 8.96, 9.68], [-5.96, 1.69, 9.79], [-7.95, 3.14, 10.3], [-5.96, 6.95, 12.13], [-7.95, 8.4, 12.64], [-5.96, 1.15, 12.72], [-3.98, 3.38, 12.79], [-5.96, 4.83, 13.3], [-3.98, 8.61, 15.14], [-5.96, 0.58, 15.65], [-7.95, 2.81, 15.73], [-5.96, 5.05, 15.81], [-7.95, 6.49, 16.32], [-5.96, 0.8, 18.16], [-7.95, 2.25, 18.67], [-5.96, 4.48, 18.74], [-3.98, 6.71, 18.82], [-5.96, 8.16, 19.33], [-3.98, 2.47, 21.17], [-5.96, 3.91, 21.68], [-7.95, 6.15, 21.76], [-5.96, 8.38, 21.83], [-7.95, 0.35, 22.34], [-5.96, 4.16, 24.18], [-7.95, 5.58, 24.69], [-5.97, 7.87, 24.82], [-3.99, 0.59, 24.84], [-5.95, 2.03, 25.4], [-3.99, 5.98, 27.2], [-5.97, 7.36, 27.69], [-3.93, 9.49, 28.18], [-5.9, 2.27, 27.86], [-7.98, 3.58, 28.29], [-1.99, 3.6, 6.58], [-3.98, 5.05, 6.57], [-1.99, 7.29, 6.72], [-7.95, 9.4, 6.68], [-1.99, 1.24, 7.25], [0.0, 5.27, 9.14], [-1.99, 6.71, 9.64], [-3.98, 8.96, 9.68], [-1.99, 1.69, 9.79], [-3.98, 3.14, 10.3], [-1.99, 6.95, 12.13], [-3.98, 8.4, 12.64], [-1.99, 1.15, 12.72], [0.0, 3.38, 12.79], [-1.99, 4.83, 13.3], [0.0, 8.61, 15.14], [-1.99, 0.58, 15.65], [-3.98, 2.81, 15.73], [-1.99, 5.05, 15.81], [-3.98, 6.49, 16.32], [-1.99, 0.8, 18.16], [-3.98, 2.25, 18.67], [-1.99, 4.48, 18.74], [0.0, 6.71, 18.82], [-1.99, 8.16, 19.33], [0.0, 2.47, 21.17], [-1.99, 3.91, 21.68], [-3.98, 6.15, 21.76], [-1.99, 8.38, 21.83], [-3.98, 0.35, 22.34], [-2.0, 4.14, 24.19], [-3.98, 5.6, 24.67], [-1.98, 7.84, 24.87], [-0.0, 0.59, 24.8], [-1.99, 1.99, 25.36], [-0.11, 5.79, 27.21], [-1.98, 7.27, 27.78], [0.03, 9.38, 28.25], [-1.99, 2.11, 27.82], [-3.88, 3.7, 28.14], [-9.94, 3.6, 6.58], [-0.0, 5.05, 6.57], [1.98, 7.29, 6.72], [-3.98, 9.4, 6.68], [-9.94, 1.24, 7.25], [-7.95, 5.27, 9.14], [1.99, 6.71, 9.64], [-0.0, 8.96, 9.68], [-9.94, 1.69, 9.79], [0.0, 3.14, 10.3], [1.99, 6.95, 12.13], [0.0, 8.4, 12.64], [-9.94, 1.15, 12.72], [-7.95, 3.38, 12.79], [1.99, 4.83, 13.3], [-7.95, 8.61, 15.14], [-9.94, 0.58, 15.65], [0.0, 2.81, 15.73], [1.99, 5.05, 15.81], [0.0, 6.49, 16.32], [-9.94, 0.8, 18.16], [0.0, 2.25, 18.67], [-9.94, 4.48, 18.74], [-7.95, 6.71, 18.82], [1.99, 8.16, 19.33], [-7.95, 2.47, 21.17], [-9.94, 3.91, 21.68], [0.0, 6.15, 21.76], [1.99, 8.38, 21.83], [0.0, 0.35, 22.34], [-9.94, 4.17, 24.18], [-0.0, 5.58, 24.69], [2.0, 7.91, 24.79], [-7.94, 0.61, 24.84], [-9.96, 1.99, 25.28], [-7.83, 5.8, 27.2], [1.98, 7.07, 27.57], [-7.72, 9.44, 29.05], [-9.96, 2.24, 27.68], [-0.04, 3.56, 28.21], [-3.03, 1.39, 41.43], [-5.24, 0.87, 40.5], [-0.28, 7.97, 40.15], [-4.9, 1.74, 38.25], [-0.61, 7.19, 37.62], [-1.64, 9.45, 36.88], [-2.97, 1.62, 35.21], [-5.24, 0.83, 34.47], [-0.18, 8.1, 33.78], [-5.05, 1.6, 31.96], [-0.77, 7.14, 31.64], [-1.73, 9.14, 30.63], [-1.04, 6.13, 41.43], [-3.25, 5.61, 40.5], [-2.27, 3.23, 40.15], [-2.91, 6.48, 38.25], [-2.6, 2.44, 37.62], [-3.62, 4.71, 36.88], [-1.0, 6.35, 35.15], [-3.32, 5.61, 34.44], [-2.24, 3.4, 33.85], [-3.02, 6.27, 31.83], [-2.66, 2.35, 31.69], [-3.82, 4.24, 30.71], [-6.34, 2.97, 41.43], [-8.55, 2.45, 40.5], [-7.57, 0.06, 40.15], [-8.21, 3.32, 38.25], [-3.93, 8.77, 37.62], [-8.93, 1.55, 36.88], [-6.32, 3.07, 35.16], [-8.57, 2.4, 34.66], [-7.54, 0.1, 33.8], [-8.33, 3.44, 30.81], [-3.97, 8.5, 31.6], [-9.25, 0.84, 30.68], [-4.35, 7.71, 41.43], [-6.56, 7.19, 40.5], [-5.58, 4.81, 40.15], [-6.22, 8.06, 38.25], [-5.91, 4.03, 37.62], [-6.94, 6.29, 36.88], [-4.34, 7.83, 35.16], [-6.62, 7.18, 34.46], [-5.64, 4.83, 33.78], [-6.32, 7.85, 31.9], [-6.08, 3.81, 31.55], [-6.9, 5.96, 30.63], [-9.65, 4.55, 41.43], [0.06, 4.03, 40.5], [-10.88, 1.65, 40.15], [0.4, 4.9, 38.25], [-11.22, 0.86, 37.62], [-0.31, 3.13, 36.88], [-9.56, 4.75, 35.07], [0.04, 4.14, 34.49], [-10.8, 1.91, 33.91], [0.49, 5.14, 31.92], [-11.36, 1.23, 31.72], [-0.38, 3.28, 30.68], [-7.67, 9.29, 41.43], [2.05, 8.77, 40.5], [-8.89, 6.39, 40.15], [-1.58, 0.16, 38.25], [-9.23, 5.61, 37.62], [1.68, 7.87, 36.88], [-11.54, 0.01, 35.17], [2.11, 8.9, 34.43], [-8.88, 6.55, 33.7], [-1.57, 0.26, 32.03], [-9.18, 5.74, 31.33], [1.97, 7.76, 29.88]], "largest_force_eV_per_A": 0.023}, "notes_on_the_results": {"warnings": ["The Fermi level has reached r²SCAN's own valence band, whose carriers hold it back, so the barriers are less sure. The edges are read just behind the relaxed atoms.", "A negative barrier's size isn't reliable, since the edges were corrected after the charge had settled, and the k-mesh misses the band's extremum. It means that there is little or no barrier, and that the other is about the gap.", "The joined cell has rearranged, moving an atom of Ca in CaGa₂As₂ by 1.3 Å and an atom of Se in CuSe₂ by 1.3 Å, and another search could end elsewhere."]}, "run_times": ["structure search with the learned potential PET-MAD and D3 (192 atoms): 332 s on 16 vCPUs (AMD EPYC).", "r²SCAN+rVV10 potentials and edges of a bulk crystal in our DFT code (5 atoms): 6 s on 16 vCPUs (AMD EPYC).", "HSE06 band edges of a bulk crystal in our DFT code (5 atoms): 18 s on 16 vCPUs (AMD EPYC).", "r²SCAN+rVV10 relaxation of a slab in our DFT code, 3 runs (72 to 192 atoms): 100 to 781 s each on 16 vCPUs (Intel Xeon).", "r²SCAN+rVV10 single point of a slab in our DFT code (192 atoms): 876 s on 60 vCPUs (Intel Xeon).", "r²SCAN+rVV10 single point of a slab in our DFT code, 2 runs (72 to 120 atoms): 197 to 269 s each on 16 vCPUs (Intel Xeon)."]}